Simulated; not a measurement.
{"formula": "Mg3ZrIr4", "space_group": "P4/mmm", "property": "Bader charges", "method": {"name": "r²SCAN, with Bader's analysis of the density", "program": "our DFT code", "known_error": "In our tests on over 100 crystals, our DFT code's and VASP's mean charges of an element differed by 0.01 e in the median, and by about 0.3 e at most, in perchlorates, where our DFT code's match a calculation with all the electrons."}, "notes": ["A Bader charge is not an oxidation state: in a salt it's usually smaller, and in an alloy it also counts how the atoms share the space.", "Our own script averages the atoms' charges, and gives any maximum of the density on a bond between two like atoms of a non-metal or metalloid to those atoms.", "Electrons between the atoms, as in an electride, count as an atom's unless the density has a maximum there.", "The values leave out spin–orbit coupling."], "values": {"mean_charges_e": {"Mg": 1.62, "Zr": 1.77, "Ir": -1.66}, "mean_basin_volumes_Å3": {"Mg": 4.9, "Zr": 11.7, "Ir": 24.4}}, "structure": {"cell": {"a": 4.441, "c": 6.274}, "sites": [["Mg", "1a", 0, 0, 0], ["Mg", "1b", 0, 0, 0.5], ["Mg", "1c", 0.5, 0.5, 0], ["Zr", "1d", 0.5, 0.5, 0.5], ["Ir", "4i", 0, 0.5, 0.2445]], "relaxed_in": "r²SCAN", "starting_structure": "a guess, made by putting other elements into another crystal's structure, and relaxing or resizing it with learned potentials"}, "ground_state": {"method": "r²SCAN", "program": "our DFT code", "energy_above_hull_meV_per_atom": 7, "magnetic_order": "none"}, "run_times": {"this_property": ["Our DFT code, r²SCAN single point with Bader charges (8 atoms, 720 k-points): 18 s on 4 vCPUs (AMD EPYC)."]}}